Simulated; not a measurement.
{"title": "N dissolved in Nb, between its sites and at its vacancies", "series": ["Light impurities in Nb, at vacancies", "Light impurities in Nb, between the sites", "N in elemental metals, at vacancies", "N in elemental metals, between the sites"], "method": "Plane-wave PAW DFT in VASP 6.6.1, in a neutral periodic cell of the ideal crystal, of fixed size, with no spin–orbit coupling. The supercells have no spin, though PBEsol tested the guest's main structures for a moment. The learned potentials PET-OMat-S 1.0 and PET-MAD-S 1.6 proposed structures and shaped the optimiser's steps, and give none of the values. r²SCAN relaxed them with quicker settings: a coarse 2×2×2 k-mesh, a smearing of 0.2 eV, a cutoff of 400 eV, and softer PAW datasets, some with fewer semicore shells. Those also gave the guest's force constants, by central differences with the host held still. Its final energies are single points at 500 eV, with the recommended or harder datasets, on a 4×4×4 mesh in the coarse mesh's density (Harris's energy), extrapolated from a smearing of 0.1 eV to none. For those each structure was given any symmetry that it had within 0.1 Å, and stretched to those datasets' lattice, which was relaxed at 800 eV. r²SCAN+rVV10, PBEsol and RPBE gave single points at those structures on the coarse mesh, stretched to each one's own lattice (for r²SCAN+rVV10 only to first order, by the pressure), and take r²SCAN's correction for the mesh and its force constants. Each relaxed its own gases and elements.", "search": "Each potential relaxed the guest from starts all over the crystal and within 2.8 Å of each vacancy, and shook the lowest forms. r²SCAN screened the unlike low ones by single points, and relaxed the likeliest. A lower form can be missed, and the guest meets no other defect or guest. Twenty random cases were searched again, harder and from another seed but with the same potentials. They gave no lower interstitial, and one trap that was 0.04 eV lower. ", "definitions": "A solution energy is that of putting one guest atom in the crystal, in the lowest form found, and is positive where that costs energy. It's static unless it has the zero-point energies, of the guest and the gas alone. At a vacancy the guest may take the empty site or lie beside it, and the removed atom joins the host. A binding energy is that gained when an interstitial guest meets a vacancy that is already there. A solubility is the guests per host atom in equilibrium with 1 bar of each named gas, for an ideal gas and guests that don't meet. Above about −2 it only says how far the guest's activity must fall for the solution to be dilute, and any compound that the guest forms with the host would cap it. Values at a temperature count the guest's own harmonic vibrations and its equivalent places, but not the host's vibrations, expansion, melting or changes of phase, which can be worth a decade or two. A relaxation volume is the defect's swelling of the crystal at a fixed shape: the rise in the cell's pressure times its volume, over the bulk modulus for an even scaling of the perfect crystal. A free crystal's can differ much where the crystal is anisotropic or its atoms shift under pressure, and a small one even in sign. The strain energy is roughly what the even swelling would release, and hasn't been taken off.", "known_errors": "The main method was set against measurements of B, C, N or O in metals, few of which are the metals of chips: 4 heats of solution were off by 35% on average (0.32 eV, at worst 0.76, and 1 too high), and their changes between hosts by 29%, with the right sign in 3 of the 3 large ones; 3 heats of solution under −2 eV were off by 3% on average (0.18 eV, at worst 0.25, and 2 too high), and their changes between hosts by 15%, with the right sign in 2 of the 2 large ones; 3 solubilities were off by 1.6 decades on average (at worst 1.6, and 1 too high). That missed our marks for the heats of solution. Any other quantity here is unchecked. In tests, a still finer mesh moved solution and binding energies by up to 0.07 eV (6%) in eight cases, harder datasets at 600 eV by up to 0.04 eV (1%) in six, and a self-consistent density moved five solution energies by up to 0.03 eV (1%). Seventeen metals' vacancies were within 3% of a second program's. The fine mesh's own correction can be 0.6 eV (20 to 60%), so the other methods, which borrow it, aren't wholly independent. The cell's size wasn't tested. Relaxation volumes come from the coarse mesh, and were up to 12% off for five interstitials, and probably about 20% for copper's vacancy, though one doubtful test gave 50%.", "host": {"name": "Nb", "structure": "body-centred cubic", "space_group": "Im-3m (229)", "r²SCAN lattice constants, Å": [3.302, 3.302, 3.302], "r²SCAN bulk modulus, under a uniform stretch with no relaxation, GPa": 174, "supercell": "108 sites, about 14 Å or more from their images"}, "forms": {"as an interstitial": {"solution energy, eV": {"from N₂ gas": {"static": {"r²SCAN": -2.85, "r²SCAN+rVV10": -2.98, "PBEsol": -2.76, "RPBE": -2.1}, "with zero-point energies": {"r²SCAN": -2.83, "r²SCAN+rVV10": -2.96, "PBEsol": -2.74, "RPBE": -2.07}}, "from NH₃, leaving H₂": {"static": {"r²SCAN": -1.86, "r²SCAN+rVV10": -1.98, "PBEsol": -1.53, "RPBE": -1.28}, "with zero-point energies": {"r²SCAN": -2.28, "r²SCAN+rVV10": -2.4, "PBEsol": -1.95, "RPBE": -1.68}}}, "agreement": "r²SCAN, r²SCAN+rVV10, PBEsol and RPBE put the static solution energy from N₂ gas from -2.98 to -2.10 eV, a spread of 31% of r²SCAN's value.", "log₁₀ of the solubility in this form": {"under N₂": {"100 °C": {"r²SCAN": 34.5, "r²SCAN+rVV10": 36.2, "PBEsol": 33.3, "RPBE": 24.3}, "400 °C": {"r²SCAN": 17.4, "r²SCAN+rVV10": 18.3, "PBEsol": 16.7, "RPBE": 11.7}, "800 °C": {"r²SCAN": 9.5, "r²SCAN+rVV10": 10.1, "PBEsol": 9.0, "RPBE": 5.9}}, "under NH₃ and H₂": {"100 °C": {"r²SCAN": 31.3, "r²SCAN+rVV10": 32.9, "PBEsol": 26.7, "RPBE": 23.2}, "400 °C": {"r²SCAN": 18.1, "r²SCAN+rVV10": 19.0, "PBEsol": 15.6, "RPBE": 13.6}, "800 °C": {"r²SCAN": 12.2, "r²SCAN+rVV10": 12.8, "PBEsol": 10.6, "RPBE": 9.4}}}, "r²SCAN's lowest form": {"form": "The guest lies 1.66 Å from the nearest site, which is one of Nb.", "guest's nearest atoms' distances, Å": {"Nb": [2.06, 2.06, 2.24, 2.24, 2.24, 2.24]}, "guest's Bader charge, e": -1.71, "guest's Bader volume, Å³": 9.7, "quanta of the guest's vibrations, meV": [55, 55, 85], "relaxation volume, Å³": 7.3, "strain energy of the fixed cell, eV": 0.01, "atoms around the guest (x y z from it, Å)": "Nb -2.06 0.00 0.00; Nb 2.06 0.00 0.00; Nb 0.00 -1.58 -1.58; Nb 0.00 1.58 -1.58; Nb 0.00 -1.58 1.58; Nb 0.00 1.58 1.58; Nb 1.69 0.00 -3.31; Nb 1.69 -3.31 0.00"}}, "at a vacancy": {"lone vacancy's formation energy, eV": {"r²SCAN": 2.85, "r²SCAN+rVV10": 2.96, "PBEsol": 2.91, "RPBE": 2.66}, "solution energy, with the making of the vacancy, eV": {"from N₂ gas": {"static": {"r²SCAN": -0.29, "r²SCAN+rVV10": -0.33, "PBEsol": -0.16, "RPBE": 0.3}, "with zero-point energies": {"r²SCAN": -0.28, "r²SCAN+rVV10": -0.31, "PBEsol": -0.14, "RPBE": 0.33}}, "from NH₃, leaving H₂": {"static": {"r²SCAN": 0.7, "r²SCAN+rVV10": 0.67, "PBEsol": 1.07, "RPBE": 1.12}, "with zero-point energies": {"r²SCAN": 0.27, "r²SCAN+rVV10": 0.25, "PBEsol": 0.66, "RPBE": 0.71}}}, "binding energy, eV": {"static": {"r²SCAN": 0.29, "r²SCAN+rVV10": 0.31, "PBEsol": 0.3, "RPBE": 0.26}, "with zero-point energies": {"r²SCAN": 0.29, "r²SCAN+rVV10": 0.31, "PBEsol": 0.3, "RPBE": 0.27}}, "agreement": "r²SCAN, r²SCAN+rVV10, PBEsol and RPBE put the static binding energy from 0.26 to 0.31 eV, a spread of 17% of r²SCAN's value.", "log₁₀ of the vacancies per host atom that would trap half of the guests": {"100 °C": {"r²SCAN": -4.8, "r²SCAN+rVV10": -5.1, "PBEsol": -5.0, "RPBE": -4.5}, "400 °C": {"r²SCAN": -3.1, "r²SCAN+rVV10": -3.2, "PBEsol": -3.2, "RPBE": -2.9}, "800 °C": {"r²SCAN": -2.3, "r²SCAN+rVV10": -2.4, "PBEsol": -2.3, "RPBE": -2.2}}, "log₁₀ of the solubility in this form, with vacancies in equilibrium": {"under N₂": {"100 °C": {"r²SCAN": 0.9, "r²SCAN+rVV10": 1.3, "PBEsol": -1.0, "RPBE": -7.2}, "400 °C": {"r²SCAN": -0.9, "r²SCAN+rVV10": -0.6, "PBEsol": -1.9, "RPBE": -5.4}, "800 °C": {"r²SCAN": -1.6, "r²SCAN+rVV10": -1.5, "PBEsol": -2.3, "RPBE": -4.4}}, "under NH₃ and H₂": {"100 °C": {"r²SCAN": -2.3, "r²SCAN+rVV10": -2.0, "PBEsol": -7.5, "RPBE": -8.3}, "400 °C": {"r²SCAN": -0.1, "r²SCAN+rVV10": 0.1, "PBEsol": -3.0, "RPBE": -3.4}, "800 °C": {"r²SCAN": 1.1, "r²SCAN+rVV10": 1.3, "PBEsol": -0.7, "RPBE": -0.9}}}, "in r²SCAN": {"form": "The guest lies 1.57 Å from the nearest site, which is one of Nb. Site with no atom of its own within 0.7 Å: Nb (4.0 Å from the guest).", "guest's nearest atoms' distances, Å": {"Nb": [2.08, 2.11, 2.19, 2.24, 2.24, 2.24]}, "guest's Bader charge, e": -1.7, "guest's Bader volume, Å³": 9.8, "quanta of the guest's vibrations, meV": [54, 57, 78], "relaxation volume, Å³": -2.2, "strain energy of the fixed cell, eV": 0.0, "atoms around the guest (x y z from it, Å)": "Nb -0.19 -2.06 -0.19; Nb 0.02 2.11 0.02; Nb 1.55 0.04 1.55; Nb -1.58 0.20 -1.58; Nb 1.58 0.07 -1.59; Nb -1.59 0.07 1.58; Nb -0.02 -1.62 -3.27; Nb -3.27 -1.62 -0.02"}}}, "run_times": ["a perfect crystal, relaxed in r²SCAN in VASP, 3 runs (1 atoms): 56 to 108 s each on 32 vCPUs (AMD EPYC).", "a perfect crystal, relaxed in PBEsol in VASP, 2 runs (1 atoms): 35 to 43 s each on 32 vCPUs (AMD EPYC, Intel Xeon).", "a perfect crystal, relaxed in RPBE in VASP, 2 runs (1 atoms): 41 to 53 s each on 32 vCPUs (AMD EPYC).", "a perfect crystal, relaxed in r²SCAN+rVV10 in VASP, 2 runs (1 atoms): 99 to 102 s each on 32 vCPUs (AMD EPYC).", "a reference gas, relaxed in r²SCAN in VASP, with its vibrations, 3 runs (2 to 4 atoms): 197 to 542 s each on 16 vCPUs (AMD EPYC).", "a reference gas, relaxed in PBEsol in VASP, with its vibrations, 3 runs (2 to 4 atoms): 131 to 211 s each on 16 vCPUs (AMD EPYC).", "a reference gas, relaxed in RPBE in VASP, with its vibrations, 3 runs (2 to 4 atoms): 90 to 210 s each on 16 vCPUs (AMD EPYC).", "a reference gas, relaxed in r²SCAN+rVV10 in VASP, with its vibrations, 3 runs (2 to 4 atoms): 550 to 1,448 s each on 16 vCPUs (AMD EPYC).", "single points in r²SCAN and r²SCAN+rVV10 in VASP, with Bader charges by critic2, and r²SCAN's levels on the fine mesh, 5 runs (107 to 109 atoms): 7,871 to 13,766 s each on 32 vCPUs (AMD EPYC, Intel Xeon).", "a PBEsol single point in VASP, on the coarse mesh, 5 runs (107 to 109 atoms): 1,514 to 2,879 s each on 16 vCPUs (AMD EPYC, Intel Xeon).", "a RPBE single point in VASP, on the coarse mesh, 5 runs (107 to 109 atoms): 1,798 to 2,398 s each on 16 vCPUs (AMD EPYC, Intel Xeon).", "a search for forms and paths with the learned potential PET-OMat-S 1.0, which only proposes structures (109 atoms): 342 s on 8 vCPUs (AMD EPYC).", "a search for forms and paths with the learned potential PET-MAD-S 1.6, which only proposes structures (109 atoms): 595 s on 8 vCPUs (AMD EPYC).", "the choice of the next runs, with any further paths from the learned potential PET-OMat-S 1.0, 3 runs: 2 to 3 s each on 4 vCPUs (AMD EPYC, Intel Xeon).", "a r²SCAN single point in VASP, to screen a proposed structure, 6 runs (108 to 109 atoms): 5,632 to 10,171 s each on 16 vCPUs (AMD EPYC, Intel Xeon).", "a r²SCAN relaxation in VASP, with the guest's force constants, 3 runs (108 to 109 atoms): 5,048 to 7,093 s each on 32 vCPUs (AMD EPYC, Intel Xeon).", "a r²SCAN search for a saddle in VASP, with the guest's force constants and a descent to its ends (109 atoms): 10,889 s on 32 vCPUs (Intel Xeon).", "PBEsol single points in VASP, with and without spin, 3 runs (108 to 109 atoms): 3,705 to 5,950 s each on 16 vCPUs (AMD EPYC, Intel Xeon).", "a search for single sites' forms with the learned potential PET-MAD-S 1.6, which only proposes structures (107 atoms): 222 s on 4 vCPUs (AMD EPYC).", "a search for single sites' forms with the learned potential PET-OMat-S 1.0, which only proposes structures (107 atoms): 150 s on 4 vCPUs (AMD EPYC).", "a r²SCAN relaxation in VASP (107 atoms): 2,747 s on 32 vCPUs (Intel Xeon).", "a search for the guest's forms at a vacancy with the learned potential PET-OMat-S 1.0, which only proposes structures (108 atoms): 113 s on 8 vCPUs (Intel Xeon).", "a search for the guest's forms at a vacancy with the learned potential PET-MAD-S 1.6, which only proposes structures (108 atoms): 214 s on 8 vCPUs (AMD EPYC)."]}